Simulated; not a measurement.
{"material": "P-3m1 CaMg₂As₂(0001) on R-3 MnTiO₃(0001)", "family": "junctions of semiconductors and insulators", "design": {"substrate": "MnTiO3", "film": "CaMg2As2", "fit": 1}, "method": "One abrupt interface between two stoichiometric slabs in vacuum, at 0 K, with the film strained to the substrate. Indices are on the axes of each space group's standard setting. Each crystal was relaxed beforehand in r²SCAN+rVV10 in VASP. The learned potential PET-MAD ranked its faces and endings, and with D3 chose the arrangement, and but for magnetic metals and some other magnets set the film's thinning and inner displacements and each slab's far face, which DFT holds as they are. r²SCAN+rVV10 in our DFT code (PAW, 480 eV, dipole correction) relaxed up to 6 Å on each side of the interface, and the same atoms of each slab alone, for up to three pairs of endings. The values are those of the pair with the highest work of separation less the cost of its two cuts, which is the potential's less what the bare slabs gain in DFT. Band edges are those of the unstrained bulk crystals in HSE06, plus any spin–orbit shift from r²SCAN in VASP, lined up by the atoms' potentials in each slab's middle, and followed to the interface along any field there.", "check_against_measurements": {"summary": "The valence offsets were compared with published measurements on 103 pairs, whatever face was measured, and the conduction offsets on 40, many of them derived from measured gaps. They were 0.91 and 0.93 eV off (root mean square). Half of the valence offsets were within 0.38 eV, but 19 missed by over 1 eV, and the worst by 3.9 eV. Sorted afterwards, those with a face that is said to be made neutral by a partly filled plane, or with a warning of a field, did no better than predicting no change, and those with a gap of over 6 eV were about 1.2 eV off. The work and the dipole are unchecked. About a fifth of the library was added after this comparison: most of its magnets, ordered alloys and semimetals, every crystal of over 24 atoms, and those with Pr, Nd or a noble gas.", "properties": {"valence offset": {"bar": "missed, with a mean error in a change of 0.92 eV, against a bar of 0.35 and 1.76 for predicting no change", "least_change_taken_as_resolved": "0.95 eV"}, "conduction offset": {"bar": "missed, with a mean error in a change of 0.70 eV, against a bar of 0.35 and 1.42 for predicting no change", "least_change_taken_as_resolved": "0.95 eV"}}}, "known_limit": "Our DFT code often warns that a k-mesh, which is shifted off Γ, lacks the crystal's symmetry. For 107 bulk crystals with that warning, the HSE06 gaps were within 0.1 eV of VASP's. Its effect on the slabs is untested.", "warnings": ["HSE06 can miss a magnet's gap by over 1 eV. It makes those of iron(III)'s and chromium(III)'s oxides too wide, and those of manganese(II)'s compounds too narrow.", "Nothing tests how far the two crystals would react in time, or whether this interface could be grown. Other faces, endings or oxygen contents can give very different values."], "caution": "Some of these results are doubtful; see the notes after them.", "substrate": {"formula": "MnTiO3", "space_group": "R-3", "lattice_lengths_A": [5.113, 5.113, 14.144], "face": "(0001)", "cells_in_the_ending": 1, "outer_planes_before_relaxing": "Mn, O₃ at 0.9 Å, Ti at 1.7 Å, Ti at 2.3 Å", "on_the_relaxed_bare_face": "each element's outermost atom lies at a depth of 0.0 Å for Mn, 0.4 Å for O and 1.2 Å for Ti", "space_group_note": "The group is that without the spins. The cell was relaxed in a magnetic order of lower symmetry.", "hse06_gap_eV": 3.36, "r2scan_rvv10_gap_without_spin_orbit_coupling_eV": 1.86, "spin_orbit_coupling_included": false, "bare_ionisation_energy_eV": 5.25, "bare_electron_affinity_eV": 1.9}, "film": {"formula": "CaMg2As2", "space_group": "P-3m1", "lattice_lengths_A": [4.335, 4.335, 7.099], "face": "(0001)", "cells_in_the_ending": 1, "outer_planes_before_relaxing": "Mg, As at 0.8 Å, Ca at 2.6 Å", "on_the_relaxed_bare_face": "each element's outermost atom lies at a depth of 0.0 Å for Mg, 0.6 Å for As and 2.4 Å for Ca", "note": "The lattice lengths are the unstrained crystal's, and the bare levels the strained film's.", "hse06_gap_eV": 1.84, "r2scan_rvv10_gap_without_spin_orbit_coupling_eV": 1.64, "spin_orbit_coupling_included": true, "bare_ionisation_energy_eV": 4.18, "bare_electron_affinity_eV": 2.34}, "fit": "4 cells of CaMg₂As₂(0001) on 3 of MnTiO₃(0001), with [1-210] along [10-10], in 67.9 Å² and 180 atoms; the film is strained by +2.1% and +2.1% in the plane and −1.1% along its normal", "values": {"valence_offset_eV": 2.04, "conduction_offset_eV": 0.53, "work_of_separation_J_per_m2": 1.36, "shortest_distance_across_A": 2.0, "interface_dipole_eV": 0.97, "alignment": "staggered (type II), with the lower conduction edge in MnTiO₃ and the higher valence edge in CaMg₂As₂"}, "standard_errors": {}, "definitions": {"valence_offset_eV": "The film's valence edge less the substrate's.", "conduction_offset_eV": "The film's conduction edge less the substrate's.", "work_of_separation_J_per_m2": "The energy to part the interface into two relaxed slabs, with the film still strained.", "shortest_distance_across_A": "The shortest distance between an atom of the substrate and one of the film.", "interface_dipole_eV": "How far joining raises the film's levels against the substrate's, from where a common vacuum level puts them."}, "search": ["the learned potential PET-MAD, with D3's dispersion, relaxed 32 placings, and has a work of separation of 1.24 J/m² for this one", "MnTiO₃ ends, before relaxing and in one cell of its face, in Mn, O₃ at 0.9 Å, Ti at 1.7 Å, Ti at 2.3 Å", "CaMg₂As₂ ends, before relaxing and in one cell of its face, in Mg, As at 0.8 Å, Ca at 2.6 Å", "the potential has no spin, and was given Mg in place of Mn"], "other_endings": [], "bonding": "shortest distance across 2.00 Å (Mg–O, the film's atom first); contacts within 1.17 times their covalent radii and 0.7 Å of both atoms' shortest: Mg–O 10.3 per nm² at 2.00–2.27 Å, As–Mn 5.9 per nm² at 2.52–2.89 Å, Mg–Mn 1.5 per nm² at 3.05 Å", "magnetism": ["bulk MnTiO₃ is antiferromagnetic, with 4.4 µB on Mn, which came lowest from 8 collinear starts in VASP's r²SCAN before it was relaxed, though another nearly ties with it; longer and non-collinear orders weren't tried, and the real crystal's may differ", "in our DFT code's spheres, which differ from VASP's, its magnetic atoms nearest the interface have 3.8 to 4.0 µB on Mn, against 3.8 µB on Mn at the bare face; inside the slab they have 4.0 µB on Mn", "MnTiO₃'s cells are counted as magnetic ones, and its slab's moments needn't cancel", "with spins started as in the bulk, the joined cell has 0.0 µB, and its parts 0.0"], "moments_of_the_structures_atoms_bohr_magnetons": [3.74, 0.03, 0.04, 0.04, 0.05, 0.01, 0.01, 0.01, 0.01, -3.94, 4.02, 0.0, 0.0, 0.0, -0.04, 0.01, -0.0, -0.0, -0.0, -4.04, 4.04, 0.0, 0.0, 0.0, -0.01, 0.01, -0.01, -0.01, -0.0, -4.02, 4.0, 0.0, 0.0, 0.0, -0.02, -0.03, -0.01, -0.03, -0.04, -3.96, 3.74, 0.04, 0.04, 0.04, 0.05, 0.01, 0.01, 0.01, 0.01, -3.94, 4.02, 0.0, 0.0, 0.0, -0.04, 0.01, -0.0, -0.0, -0.0, -4.04, 4.04, 0.0, 0.0, 0.0, -0.01, 0.01, -0.0, -0.0, -0.01, -4.01, 4.0, 0.0, -0.01, 0.0, -0.01, -0.04, -0.03, -0.03, -0.02, -3.84, 3.74, 0.04, 0.04, 0.04, 0.05, 0.01, 0.01, 0.01, 0.01, -3.94, 4.02, 0.0, 0.0, 0.0, -0.04, 0.01, -0.0, -0.0, -0.0, -4.04, 4.04, 0.0, 0.0, 0.0, -0.01, 0.01, -0.0, -0.0, -0.0, -3.99, 4.02, 0.0, 0.0, -0.0, -0.01, -0.05, -0.04, -0.04, -0.02, -3.78, -0.0, -0.0, -0.0, -0.0, -0.0, -0.0, -0.0, -0.0, -0.0, -0.0, -0.0, -0.0, -0.0, -0.03, -0.0, -0.0, -0.0, -0.0, -0.0, -0.0, -0.0, -0.0, -0.0, -0.0, -0.0, -0.0, -0.0, -0.01, -0.01, -0.0, -0.0, -0.0, -0.0, -0.0, -0.0, -0.0, -0.0, -0.0, -0.0, -0.0, -0.0, -0.0, -0.01, -0.02, -0.01, -0.0, -0.0, -0.0, -0.0, -0.0, -0.0, -0.0, -0.0, -0.0, -0.0, -0.0, -0.0, -0.01, -0.01, -0.0], "structure": {"cell_A": [[0.0, 8.856, 0.0], [-7.669, -4.428, 0.0], [0.0, 0.0, 51.2]], "symbols": "Mn O O O Ti Ti O O O Mn Mn O O O Ti Ti O O O Mn Mn O O O Ti Ti O O O Mn Mn O O O Ti Ti O O O Mn Mn O O O Ti Ti O O O Mn Mn O O O Ti Ti O O O Mn Mn O O O Ti Ti O O O Mn Mn O O O Ti Ti O O O Mn Mn O O O Ti Ti O O O Mn Mn O O O Ti Ti O O O Mn Mn O O O Ti Ti O O O Mn Mn O O O Ti Ti O O O Mn Mg As Ca As Mg Mg As Ca As Mg Mg As Ca As Mg Mg As Ca As Mg Mg As Ca As Mg Mg As Ca As Mg Mg As Ca As Mg Mg As Ca As Mg Mg As Ca As Mg Mg As Ca As Mg Mg As Ca As Mg Mg As Ca As Mg", "substrate_atoms": 120, "positions_from_the_learned_potential_A": [[-2.56, 4.43, 6.9], [-3.46, 2.77, 7.18], [-0.98, 1.61, 7.18], [-3.23, 0.04, 7.18], [-5.12, 2.95, 7.98], [-2.56, 1.48, 8.49], [-4.25, 1.61, 9.35], [-6.7, 2.87, 9.35], [-4.39, 4.37, 9.35], [-2.56, 4.43, 10.28], [-5.11, 2.95, 10.85], [-0.88, 1.29, 11.75], [-3.56, 0.11, 11.75], [-3.24, 3.02, 11.75], [-2.56, 1.48, 12.58], [-2.56, 4.43, 13.13], [-1.68, 0.18, 13.96], [-4.11, 1.36, 13.96], [-1.88, 2.88, 13.96], [-5.11, 2.95, 14.86], [-2.56, 1.48, 15.56], [-5.99, 4.24, 16.46], [-3.56, 3.07, 16.46], [-5.79, 1.55, 16.46], [-2.56, 4.43, 17.29], [-5.11, 2.95, 17.84], [-6.79, 3.14, 18.68], [-4.11, 4.31, 18.68], [-4.43, 1.41, 18.68], [-2.55, 1.48, 19.54], [-2.54, 4.41, 20.13], [-3.39, 2.78, 21.09], [-1.0, 1.57, 21.13], [-3.26, 0.07, 21.07], [-5.16, 2.95, 21.74], [-2.63, 1.45, 22.48], [-4.33, 1.54, 23.2], [-6.61, 2.82, 23.1], [-4.49, 4.3, 23.23], [-5.27, -0.19, 24.28], [-5.12, -0.0, 6.9], [-6.02, -1.66, 7.18], [-3.54, 6.04, 7.18], [-5.79, 4.47, 7.18], [-0.0, 2.95, 7.98], [-5.12, -2.95, 8.49], [-6.81, -2.81, 9.35], [-1.59, 2.87, 9.35], [-6.94, -0.06, 9.35], [-5.11, 0.0, 10.28], [-0.0, 2.95, 10.85], [-3.43, 5.72, 11.75], [-6.11, 4.54, 11.75], [-5.79, -1.41, 11.75], [-5.11, -2.95, 12.58], [-5.11, -0.0, 13.13], [-4.24, 4.61, 13.96], [-6.67, -3.07, 13.96], [-4.43, -1.55, 13.96], [0.0, 2.95, 14.86], [-5.11, 5.9, 15.56], [-0.88, 4.24, 16.46], [-6.11, -1.36, 16.46], [-0.68, 1.55, 16.46], [-5.11, -0.0, 17.29], [0.0, 2.95, 17.84], [-1.68, 3.14, 18.68], [-6.67, -0.11, 18.68], [-6.99, -3.02, 18.68], [-5.12, 5.9, 19.5], [-5.11, -0.02, 20.15], [-5.97, -1.65, 21.1], [-3.51, 5.97, 21.13], [-5.8, 4.52, 20.99], [-7.66, -1.5, 21.96], [-5.12, -2.92, 22.43], [-6.77, -2.86, 23.23], [-1.68, 2.85, 23.38], [-6.94, -0.04, 23.19], [-7.61, 4.34, 23.88], [-0.0, -0.0, 6.9], [-0.91, 7.2, 7.18], [-6.1, 1.61, 7.18], [-0.67, 4.47, 7.18], [-2.56, -1.48, 7.98], [-0.0, 5.9, 8.49], [-1.69, 6.04, 9.35], [-4.15, -1.55, 9.35], [-1.83, -0.06, 9.35], [-0.0, 0.0, 10.28], [-2.56, -1.48, 10.85], [-5.99, 1.29, 11.75], [-1.0, 4.54, 11.75], [-0.68, 7.45, 11.75], [0.0, 5.9, 12.58], [0.0, 8.86, 13.13], [-6.79, 0.18, 13.96], [-1.56, 5.79, 13.96], [-6.99, 2.88, 13.96], [-2.56, 7.38, 14.86], [0.0, 5.9, 15.56], [-3.43, -0.18, 16.46], [-1.0, 7.49, 16.46], [-3.24, 5.97, 16.46], [0.0, 8.86, 17.29], [-2.56, 7.38, 17.84], [-4.24, -1.29, 18.68], [-1.56, -0.11, 18.68], [-1.88, 5.83, 18.68], [-7.67, 1.48, 19.47], [-0.01, 0.03, 20.13], [-0.86, 7.22, 20.98], [-6.13, 1.55, 20.96], [-0.75, 4.47, 21.12], [-2.48, 7.39, 21.82], [-7.6, 1.43, 22.37], [-1.59, 6.21, 23.24], [-4.14, -1.65, 23.4], [-1.83, -0.09, 23.25], [-2.6, 4.61, 23.63], [-2.99, 0.97, 44.3], [-5.55, 0.97, 43.73], [-4.27, -1.24, 41.92], [-2.99, 0.97, 40.21], [-5.55, 0.97, 39.41], [-2.99, 0.97, 37.51], [-5.55, 0.97, 36.7], [-4.27, -1.25, 34.95], [-2.99, 0.97, 33.19], [-5.55, 0.97, 32.39], [-2.99, 0.97, 30.49], [-5.56, 0.98, 29.72], [-4.26, -1.12, 28.02], [-3.19, 0.91, 26.19], [-4.93, 2.79, 24.65], [-6.83, 3.18, 44.3], [-1.71, 7.61, 43.73], [-0.43, 5.4, 41.92], [-6.82, 3.18, 40.21], [-1.71, 7.61, 39.41], [-6.83, 3.18, 37.51], [-1.71, 7.61, 36.7], [-0.43, 5.4, 34.95], [-6.82, 3.18, 33.19], [-1.71, 7.61, 32.39], [-6.83, 3.18, 30.49], [-1.71, 7.6, 29.7], [-0.38, 5.44, 27.8], [-6.91, 3.37, 26.23], [-2.5, -1.41, 24.8], [-2.99, 5.4, 44.3], [-5.55, 5.4, 43.73], [-4.27, 3.19, 41.92], [-2.99, 5.4, 40.21], [-5.55, 5.4, 39.41], [-2.99, 5.4, 37.51], [-5.55, 5.4, 36.7], [-4.27, 3.18, 34.95], [-2.99, 5.4, 33.19], [-5.55, 5.4, 32.39], [-2.99, 5.4, 30.49], [-5.54, 5.39, 29.7], [-4.25, 3.07, 27.99], [-2.93, 5.14, 26.2], [-5.51, 5.52, 25.97], [-6.83, -1.25, 44.3], [-1.71, 3.18, 43.73], [-0.43, 0.97, 41.92], [-6.82, -1.25, 40.21], [-1.71, 3.18, 39.41], [-6.83, -1.25, 37.51], [-1.71, 3.18, 36.7], [-0.43, 0.97, 34.95], [-6.82, -1.25, 33.19], [-1.71, 3.18, 32.39], [-6.83, -1.25, 30.49], [-1.71, 3.18, 29.7], [-0.5, 0.93, 28.01], [-6.73, -1.18, 26.38], [-1.43, 2.74, 25.42]], "relaxed_positions_A": [[-2.56, 4.43, 6.9], [-3.46, 2.77, 7.18], [-0.98, 1.61, 7.18], [-3.23, 0.04, 7.18], [-5.12, 2.95, 7.98], [-2.56, 1.48, 8.49], [-4.25, 1.61, 9.35], [-6.7, 2.87, 9.35], [-4.39, 4.37, 9.35], [-2.56, 4.43, 10.28], [-5.11, 2.95, 10.85], [-0.88, 1.29, 11.75], [-3.56, 0.11, 11.75], [-3.24, 3.02, 11.75], [-2.56, 1.48, 12.58], [-2.56, 4.43, 13.13], [-1.68, 0.18, 13.96], [-4.11, 1.36, 13.96], [-1.88, 2.88, 13.96], [-5.11, 2.95, 14.86], [-2.56, 1.48, 15.56], [-5.99, 4.24, 16.46], [-3.56, 3.07, 16.46], [-5.79, 1.55, 16.46], [-2.56, 4.43, 17.29], [-5.11, 2.95, 17.84], [-6.79, 3.14, 18.68], [-4.11, 4.31, 18.68], [-4.43, 1.41, 18.68], [-2.55, 1.48, 19.56], [-2.53, 4.42, 20.26], [-3.41, 2.77, 21.14], [-1.0, 1.61, 21.22], [-3.23, 0.06, 21.15], [-5.14, 2.94, 21.87], [-2.61, 1.46, 22.53], [-4.3, 1.59, 23.24], [-6.62, 2.82, 23.21], [-4.51, 4.31, 23.35], [-5.29, -0.24, 24.54], [-5.12, -0.0, 6.9], [-6.02, -1.66, 7.18], [-3.54, 6.04, 7.18], [-5.79, 4.47, 7.18], [-0.0, 2.95, 7.98], [-5.12, -2.95, 8.49], [-6.81, -2.81, 9.35], [-1.59, 2.87, 9.35], [-6.94, -0.06, 9.35], [-5.11, 0.0, 10.28], [-0.0, 2.95, 10.85], [-3.43, 5.72, 11.75], [-6.11, 4.54, 11.75], [-5.79, -1.41, 11.75], [-5.11, -2.95, 12.58], [-5.11, 0.0, 13.13], [-4.24, 4.61, 13.96], [-6.67, -3.07, 13.96], [-4.43, -1.55, 13.96], [0.0, 2.95, 14.86], [-5.11, 5.9, 15.56], [-0.88, 4.24, 16.46], [-6.11, -1.36, 16.46], [-0.68, 1.55, 16.46], [-5.11, 0.0, 17.29], [0.0, 2.95, 17.84], [-1.68, 3.14, 18.68], [-6.67, -0.11, 18.68], [-6.99, -3.02, 18.68], [-5.11, 5.9, 19.54], [-5.11, -0.03, 20.27], [-6.0, -1.67, 21.19], [-3.52, 6.01, 21.18], [-5.77, 4.51, 21.08], [-7.65, -1.49, 22.12], [-5.1, -2.93, 22.5], [-6.76, -2.85, 23.34], [-1.64, 2.83, 23.47], [-6.92, -0.04, 23.3], [-7.61, 4.35, 24.11], [-0.0, -0.0, 6.9], [-0.91, 7.2, 7.18], [-6.1, 1.61, 7.18], [-0.67, 4.47, 7.18], [-2.56, -1.48, 7.98], [-0.0, 5.9, 8.49], [-1.69, 6.04, 9.35], [-4.15, -1.55, 9.35], [-1.83, -0.06, 9.35], [-0.0, 0.0, 10.28], [-2.56, -1.48, 10.85], [-5.99, 1.29, 11.75], [-1.0, 4.54, 11.75], [-0.68, 7.45, 11.75], [0.0, 5.9, 12.58], [0.0, 8.86, 13.13], [-6.79, 0.18, 13.96], [-1.56, 5.79, 13.96], [-6.99, 2.88, 13.96], [-2.56, 7.38, 14.86], [0.0, 5.9, 15.56], [-3.43, -0.18, 16.46], [-1.0, 7.49, 16.46], [-3.24, 5.97, 16.46], [0.0, 8.86, 17.29], [-2.56, 7.38, 17.84], [-4.24, -1.29, 18.68], [-1.56, -0.11, 18.68], [-1.88, 5.83, 18.68], [-7.68, 1.48, 19.52], [-0.01, 0.04, 20.27], [-0.89, 7.2, 21.08], [-6.13, 1.58, 21.04], [-0.7, 4.46, 21.2], [-2.5, 7.39, 21.96], [-7.61, 1.43, 22.46], [-1.58, 6.22, 23.36], [-4.11, -1.66, 23.47], [-1.84, -0.08, 23.34], [-2.61, 4.61, 23.88], [-3.01, 0.97, 44.44], [-5.56, 0.97, 43.88], [-4.28, -1.24, 42.06], [-3.0, 0.97, 40.35], [-5.56, 0.97, 39.55], [-3.01, 0.97, 37.65], [-5.56, 0.97, 36.84], [-4.28, -1.24, 35.09], [-3.0, 0.97, 33.33], [-5.56, 0.97, 32.53], [-3.01, 0.97, 30.63], [-5.58, 0.98, 29.85], [-4.27, -1.12, 28.14], [-3.25, 0.91, 26.25], [-4.95, 2.73, 24.76], [-6.84, 3.18, 44.44], [-1.72, 7.61, 43.88], [-0.45, 5.4, 42.06], [-6.84, 3.18, 40.35], [-1.73, 7.61, 39.55], [-6.84, 3.18, 37.65], [-1.73, 7.61, 36.84], [-0.45, 5.4, 35.09], [-6.84, 3.18, 33.33], [-1.73, 7.61, 32.53], [-6.84, 3.18, 30.63], [-1.73, 7.6, 29.82], [-0.4, 5.43, 27.96], [-6.94, 3.37, 26.34], [-2.48, -1.38, 24.9], [-3.01, 5.4, 44.44], [-5.56, 5.4, 43.88], [-4.28, 3.19, 42.06], [-3.0, 5.4, 40.35], [-5.56, 5.4, 39.55], [-3.01, 5.4, 37.65], [-5.56, 5.4, 36.84], [-4.28, 3.18, 35.09], [-3.0, 5.4, 33.33], [-5.56, 5.4, 32.53], [-3.01, 5.4, 30.63], [-5.55, 5.4, 29.81], [-4.28, 3.08, 28.11], [-2.94, 5.16, 26.32], [-5.53, 5.52, 26.01], [-6.84, -1.24, 44.44], [-1.72, 3.18, 43.88], [-0.45, 0.97, 42.06], [-6.84, -1.24, 40.35], [-1.73, 3.18, 39.55], [-6.84, -1.24, 37.65], [-1.73, 3.18, 36.84], [-0.45, 0.97, 35.09], [-6.84, -1.24, 33.33], [-1.73, 3.18, 32.53], [-6.84, -1.24, 30.63], [-1.73, 3.19, 29.82], [-0.51, 0.94, 28.14], [-6.75, -1.18, 26.48], [-1.43, 2.69, 25.5]], "largest_force_eV_per_A": 0.053}, "notes_on_the_results": {"warnings": ["The joined cell has rearranged, moving an atom of Mg in CaMg₂As₂ by 2.0 Å, and another search could end elsewhere."]}, "run_times": ["structure search with the learned potential PET-MAD and D3 (180 atoms): 376 s on 16 vCPUs (AMD EPYC).", "r²SCAN+rVV10 potentials and edges of a bulk crystal in our DFT code, 2 runs (5 to 10 atoms): 8 to 14 s each on 16 vCPUs (AMD EPYC).", "HSE06 band edges of a bulk crystal in our DFT code, 2 runs (5 to 10 atoms): 8 to 20 s each on 16 vCPUs (AMD EPYC).", "r²SCAN+rVV10 relaxation of a slab in our DFT code, 3 runs (60 to 180 atoms): 38 to 1,016 s each on 16 vCPUs (AMD EPYC, Intel Xeon).", "r²SCAN+rVV10 single point of a slab in our DFT code (180 atoms): 528 s on 60 vCPUs (Intel Xeon).", "r²SCAN+rVV10 single point of a slab in our DFT code, 2 runs (60 to 120 atoms): 113 to 183 s each on 16 vCPUs (AMD EPYC, Intel Xeon)."]}